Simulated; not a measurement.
{"subject": "a clean grain boundary", "material": "RuAl (CsCl type)", "boundary": "Σ3 (441)/(225)[1-10] asymmetric tilt boundary", "method": "Plane-wave PAW DFT in our DFT code, at 0 K, without vibrations or spin–orbit coupling. The cell is a periodic bicrystal of 96 atoms, with two equivalent boundaries about 13 Å apart. r²SCAN relaxed its atoms (to 0.01 eV/Å, from a shaken start in place of the program's test for saddles) and its third vector, with the other two held at r²SCAN's bulk lattice. The boundary's energy is the bicrystal's excess over the perfect crystal, on the same k-points in the plane. The work of separation is the energy to part one boundary into two faces in the same repeat, so it has no plastic work and no larger reconstruction. The faces are as the cut leaves them, and may keep part of the boundary. r²SCAN relaxed the faces on a coarser mesh, and their energy is on the bicrystal's. The values in PBEsol and RPBE are single points on r²SCAN's structures, scaled evenly to each method's own bulk volume. The bicrystal's mesh has 66 k-points, a Gaussian smearing of 0.15 eV is extrapolated to none, and the smooth cutoff's middle is 450 eV in r²SCAN, 450 eV in PBEsol and 450 eV in RPBE. The search for lower electronic states was on for these energies.", "search": "Potentials only proposed the structures. 2,565 trials, many with annealing, varied the grains' slide and the boundary's number of atoms, in repeats of up to 2 coincidence cells, at the crystal's own composition. Most ran on the learned potential NEP89, and the learned potential PET-MAD ranked the best. The first two searches, which were independent, did not end on the same energy. r²SCAN relaxed 4 candidates, and this is the lowest that ended soundly, or the simplest within 0.003 J/m² plus 0.7% of it. The cut is the weakest that the potential found among 74 flat and wavy ones, with the two weakest compared in r²SCAN.", "lab_check": "Our energies of conducting compounds' boundaries have no lab check, as we found no usable measurement.", "our_tests": "These are of samples from all our crystals. Of 62 boundaries searched again, about three times as long and from other seeds, 4 fell by 3 to 5% in energy and no other by over 1%. In 30, grains 1.7 times as thick changed the energy by 1.3% on average (at most 6.5%), and the excess volume by 0.03 Å (10% of its mean). Relaxing 13 again, with no symmetry and the program's own tolerances and test for saddles, left 12 within 0.5%, while one grain of the other transformed. On six, VASP's r²SCAN was within 3% of our DFT code's in the work of separation, and in the energy within 4%, or 0.003 J/m² for a twin of 0.02.", "doubts": ["Its work of separation is an upper bound, as a larger repeat or a further search may find a weaker cut."], "geometry": {"disorientation_deg": 60.0, "lower_grain's_directions": {"x": "[1-10]", "y": "[11-8]"}, "r²SCAN_lattice_constants_A": [2.983, 2.983, 2.983], "in_series": ["the misorientation of the (111) twin, on other planes through [1-10], at 25.2° (the plane's inclination to (111))"]}, "boundary_energy_J_m2": {"r²SCAN": 1.569, "PBEsol": 1.57, "RPBE": 1.396}, "work_of_separation_J_m2": {"r²SCAN": 3.93, "PBEsol": 4.22, "RPBE": 3.35}, "agreement": "The methods agree on the sign of the boundary's energy, and span 11% of r²SCAN's value. The methods agree on the sign of the work of separation, and span 22% of r²SCAN's value.", "r²SCAN_form": {"about": "A bond joins unlike atoms within 3.23 Å, so any between like atoms go uncounted. An atom is disturbed if its nearest shells, of twelve or more atoms, lie, as a root mean square, over a tenth of the shortest bond from their places in either grain. A hole's radius is the distance from its middle to the nearest nucleus. Counts are for one boundary.", "excess_volume_A3_per_A2": 0.38, "repeat_in_coincidence_cells": 1, "repeat's_area_A2": 51.1, "the_boundary's_plane_is": "no mirror or glide plane", "disturbed_atoms_per_nm2": 37.2, "net_bonds_missing_per_nm2": 15.7, "bonds_cut_in_separation_per_nm2": 23.5, "shortest_distances_A": {"bicrystal": {"Al–Al": 2.49, "Al–Ru": 2.42, "Ru–Ru": 2.3}, "bulk": {"Al–Al": 2.98, "Al–Ru": 2.58, "Ru–Ru": 2.98}}, "roomiest_hole's_radius_A": {"bicrystal": 2.09, "bulk": 1.67}}, "r²SCAN_sites": {"about": "The 12 most disturbed of the boundary's unlike sites, and then the bulk's.", "columns": ["element", "height_over_the_boundary_A", "in_each_repeat", "bonds", "shortest_bond_A", "mean_bond_A", "voronoi_volume_A3"], "rows": [["Al", -0.19, 1, 8, 2.59, 2.69, 16.0], ["Ru", -0.11, 1, 6, 2.52, 2.66, 13.6], ["Al", 0.76, 1, 6, 2.43, 2.58, 13.5], ["Ru", 1.42, 1, 7, 2.57, 2.64, 13.7], ["Ru", -0.65, 1, 7, 2.54, 2.64, 13.8], ["Ru", 0.53, 1, 7, 2.53, 2.7, 15.0], ["Ru", -0.9, 1, 9, 2.57, 2.7, 14.4], ["Al", -1.6, 1, 7, 2.42, 2.57, 13.0], ["Al", 1.51, 1, 7, 2.55, 2.65, 15.3], ["Ru", -2.24, 1, 7, 2.58, 2.63, 13.6], ["Al", -1.87, 1, 9, 2.58, 2.66, 14.2], ["Al", -0.94, 1, 6, 2.5, 2.54, 14.8], ["Ru", "bulk", null, 8, 2.58, 2.58, 13.3], ["Al", "bulk", null, 8, 2.58, 2.58, 13.3]]}, "r²SCAN_other_forms": [{"repeat_in_coincidence_cells": 2, "boundary_energy_J_m2": 1.592, "excess_volume_A3_per_A2": 0.28}, {"repeat_in_coincidence_cells": 1, "boundary_energy_J_m2": 1.702, "excess_volume_A3_per_A2": 0.32}], "r²SCAN_structure": {"about": "The relaxed bicrystal, in Cartesian Å. One boundary lies at z = 12.84, and the other at about 1.", "cell": [[4.219, 0.0, 0.0], [2.109, 12.117, 0.0], [0.0, -3.843, 25.676]], "atoms": ["Ru 2.11 0.38 0.16", "Ru 2.11 10.85 0.79", "Al 2.11 8.14 0.88", "Ru 4.22 6.49 1.33", "Ru 4.22 3.65 1.58", "Al 2.11 5.12 1.63", "Ru 4.22 0.84 2.23", "Al 2.11 2.18 2.28", "Al 4.22 11.46 2.55", "Ru 2.11 9.90 2.93", "Al 4.22 8.43 3.13", "Ru 2.11 7.06 3.24", "Al 4.22 5.48 3.72", "Ru 2.11 4.07 3.90", "Al 4.22 2.60 4.19", "Ru 2.11 1.10 4.45", "Al 4.22 -0.29 4.68", "Ru 4.22 10.29 4.84", "Al 2.11 8.76 5.26", "Ru 4.22 7.34 5.44", "Al 2.11 5.89 5.71", "Ru 4.22 4.42 5.99", "Al 2.11 2.94 6.27", "Ru 4.22 1.47 6.52", "Al 2.11 0.00 6.76", "Ru 2.11 10.64 7.00", "Al 4.22 9.17 7.25", "Ru 2.11 7.70 7.53", "Al 4.22 6.23 7.81", "Ru 2.11 4.78 8.09", "Al 4.22 3.35 8.26", "Ru 2.11 1.82 8.68", "Al 4.22 0.29 8.84", "Ru 2.11 -1.10 9.07", "Al 2.11 9.51 9.34", "Ru 4.22 8.05 9.62", "Al 2.11 6.64 9.80", "Ru 4.22 5.06 10.29", "Al 2.11 3.69 10.39", "Ru 4.22 2.21 10.60", "Al 2.11 0.65 10.97", "Al 4.22 9.94 11.24", "Ru 4.22 -0.84 11.29", "Al 4.22 7.00 11.89", "Ru 2.11 8.47 11.94", "Ru 2.11 5.62 12.19", "Al 4.22 3.98 12.64", "Ru 4.22 1.27 12.73", "Ru 2.11 -0.38 13.36", "Al 4.22 9.12 13.60", "Al 2.11 2.09 13.91", "Ru 2.11 4.63 14.26", "Al 2.11 7.35 14.35", "Ru 2.11 9.89 14.58", "Ru 4.22 2.94 15.03", "Al 4.22 0.25 15.04", "Al 4.22 5.47 15.49", "Ru 4.22 8.02 15.76", "Al 2.11 -1.50 15.93", "Ru 2.11 1.03 16.21", "Al 2.11 3.54 16.60", "Ru 2.11 6.18 16.65", "Al 2.11 8.78 16.97", "Ru 4.22 -0.81 17.29", "Al 4.22 1.76 17.52", "Ru 4.22 4.32 17.79", "Al 4.22 6.87 18.04", "Ru 2.11 -2.64 18.30", "Al 2.11 -0.08 18.57", "Ru 2.11 2.47 18.85", "Al 2.11 5.07 19.06", "Ru 2.11 7.63 19.31", "Al 4.22 -1.92 19.60", "Ru 4.22 0.64 19.88", "Al 4.22 3.21 20.14", "Ru 4.22 5.80 20.35", "Al 4.22 8.35 20.63", "Ru 2.11 -1.20 20.90", "Al 2.11 1.40 21.16", "Ru 2.11 3.96 21.41", "Al 2.11 6.51 21.68", "Ru 4.22 -3.03 21.91", "Al 4.22 -0.50 22.23", "Ru 4.22 2.10 22.55", "Al 4.22 4.74 22.60", "Ru 4.22 7.24 22.99", "Al 2.11 -2.34 23.27", "Ru 2.11 0.26 23.44", "Al 2.11 2.80 23.71", "Al 2.11 8.03 24.16", "Ru 2.11 5.33 24.16", "Ru 4.22 -1.62 24.62", "Al 4.22 0.92 24.85", "Ru 4.22 3.65 24.94", "Al 4.22 6.19 25.29", "Al 2.11 -0.85 25.60"]}, "notes_on_the_results": {"doubts": ["In r²SCAN, PBEsol and RPBE the cleaved cell is spin-polarised."]}, "run_times": ["search for the boundary's low forms, on the learned potential NEP89 (in LAMMPS) and the learned potential PET-MAD, 4 runs: 1,059 to 1,415 s each on 16 vCPUs (AMD EPYC, Intel Xeon).", "r²SCAN relaxation of the bulk, in our DFT code (2 atoms): 21 s on 16 vCPUs (AMD EPYC).", "r²SCAN relaxation of one form of the boundary, with single points of it and of the perfect crystal, in our DFT code (192 atoms): 530 s on 32 vCPUs (AMD EPYC).", "r²SCAN relaxation of one form of the boundary, with single points of it and of the perfect crystal, in our DFT code, 3 runs (96 to 100 atoms): 244 to 533 s each on 16 vCPUs (AMD EPYC, Intel Xeon).", "r²SCAN single points of the bicrystal and the perfect crystal, in our DFT code (96 atoms): 1,625 s on 16 vCPUs (AMD EPYC).", "search for the weakest cut, on the learned potential PET-MAD (96 atoms): 72 s on 16 vCPUs (AMD EPYC).", "r²SCAN relaxation and single point of the cleaved cell, in our DFT code, 2 runs (96 atoms): 2,561 to 2,868 s each on 32 vCPUs (AMD EPYC).", "PBEsol relaxation of the bulk, in our DFT code (2 atoms): 11 s on 16 vCPUs (AMD EPYC).", "PBEsol single points of the bicrystal and the perfect crystal, in our DFT code (96 atoms): 756 s on 16 vCPUs (Intel Xeon).", "PBEsol single point of the cleaved cell, in our DFT code (96 atoms): 432 s on 32 vCPUs (AMD EPYC).", "RPBE relaxation of the bulk, in our DFT code (2 atoms): 16 s on 16 vCPUs (AMD EPYC).", "RPBE single points of the bicrystal and the perfect crystal, in our DFT code (96 atoms): 505 s on 16 vCPUs (AMD EPYC).", "RPBE single point of the cleaved cell, in our DFT code (96 atoms): 282 s on 32 vCPUs (AMD EPYC).", "r²SCAN single points of the bicrystal and the perfect crystal, in our DFT code, 2 runs (100 to 192 atoms): 929 to 3,109 s each on 32 vCPUs (AMD EPYC)."]}